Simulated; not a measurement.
{"formula": "Sr10MgRu4O20", "space_group": "I4/m", "property": "magnetic ground state among collinear orders", "method": {"name": "r²SCAN", "program": "dft", "known_error": "On insulators without a U in our tests, it told rightly whether a magnet has a net moment or is an antiferromagnet in 124 of 135, missed measured ordered moments by 0.4 μB on average, and gave an order to 9 of 22 that really have none. Its competing phases and elements may have used one too. Put on one zero, their energies agreed within 0.13 meV per atom in nine of ten, but about one magnetic run in fifty ended in another state."}, "notes": ["The moments are spins alone, and a site's is that within a sphere whose radius is about 0.4 of its atom's shortest bond. That holds only a third to three quarters of a 4d or 5d ion's spin.", "A label such as O1 counts that element's sites, in the structure's order."], "caution": "Some of these results are doubtful; see the notes after them.", "values": {"magnetic_order": "antiferromagnetic", "kind_of_order_is_decided_in_this_method": true, "net_moment_μB_per_formula_unit": 0.0, "site_moments_μB": {"Ru": [1.16, -1.16], "O1": [0.2, -0.2], "O3": [0.17, -0.17], "O4": [0.06, -0.06], "O5": [0.04, -0.04]}, "list_of_orders": [{"order": "spins opposed in none of the Ru–Ru pairs at 3.90 Å, half at 3.93 Å and 1/6 at 6.88 Å", "energy_meV_per_magnetic_atom": -10.4}, {"order": "spins opposed in none of the Ru–Ru pairs at 3.90 Å, half at 3.93 Å and 5/6 at 6.88 Å", "energy_meV_per_magnetic_atom": -9.7}, {"order": "parallel spins", "energy_meV_per_magnetic_atom": 0}, {"order": "spins opposed in none of the Ru–Ru pairs at 3.90 Å, all at 3.93 Å and 1/3 at 6.88 Å", "energy_meV_per_magnetic_atom": 6.1}, {"order": "the ground state's order (spins opposed in none of the Ru–Ru pairs at 3.90 Å, all at 3.93 Å and 2/3 at 6.88 Å)", "energy_meV_per_magnetic_atom": 6.6}, {"order": "spins opposed in all of the Ru–Ru pairs at 3.90 Å, all at 3.93 Å and half at 6.88 Å", "energy_meV_per_magnetic_atom": 83}]}, "structure": {"cell": {"a": 8.677, "c": 12.734}, "sites": [["Sr", "4e", 0, 0, 0.3535], ["Sr", "16i", 0.0971, 0.2926, 0.1468], ["Mg", "2a", 0, 0, 0], ["Ru", "8h", 0.199, 0.6006, 0], ["O", "4c", 0, 0.5, 0], ["O", "4e", 0, 0, 0.1662], ["O", "8h", 0.1009, 0.7923, 0], ["O", "8h", 0.2988, 0.3991, 0], ["O", "16i", 0.1016, 0.2988, 0.3399]], "relaxed_in": "r²SCAN", "starting_structure": "a guess, made by putting other elements into another crystal's structure, and relaxing or resizing it with learned potentials"}, "ground_state": {"method": "r²SCAN", "program": "dft", "energy_above_hull_meV_per_atom": 0}, "notes_on_the_results": {"notes": ["By their coarse meshes of k-points, the list's energies can be several meV off.", "Spins are parallel out to 3.87 Å, and opposed in all of the Ru–Ru pairs at 3.89 Å and in all at 5.48 Å. The spins form (101) layers 1.4 to 2.9 Å apart, two up and two down. The pairs that O bridges at over 140° are Ru–O–Ru at 3.87 Å (180°), all parallel; and Ru–O–Ru at 3.89 Å (180°), all opposed.", "This is the lowest state found from 12 collinear starts. The list's distances and energies, per Ru, are from rougher runs with fewer k-points, on the structure relaxed from parallel spins. With the two compared states relaxed and with the full k-points, this state lies 35 meV per Ru below parallel spins. The order that is lowest in the list ends 8.9 meV per Ru above this one. The list leaves out further states, from +6.4 up. In the list, the states at −10.4, −9.7, 0 and +83 are metals.", "This order ends lower than in the list, after a relaxation that strains the crystal by up to 1.1%.", "Without a U, the gap in r²SCAN of a compound with moments on an open d shell can be several times too narrow.", "The ground state leaves out spin–orbit coupling, which is strong on Ru, and can change or remove the moments, and with them the order and any gap."]}}